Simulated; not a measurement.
{"material": "F-43m ZrCoBi(110) on Fm-3m MgO(100)", "family": "junctions of semiconductors and insulators", "design": {"substrate": "MgO", "film": "ZrCoBi", "fit": 1}, "method": "One abrupt interface between two stoichiometric slabs in vacuum, at 0 K, with the film strained to the substrate. Indices are on the axes of each space group's standard setting. Each crystal was relaxed beforehand in r²SCAN+rVV10 in VASP. The learned potential PET-MAD ranked its faces and endings, and with D3 chose the arrangement, and but for magnetic metals and some other magnets set the film's thinning and inner displacements and each slab's far face, which DFT holds as they are. r²SCAN+rVV10 in our DFT code (PAW, 480 eV, dipole correction) relaxed up to 6 Å on each side of the interface, and the same atoms of each slab alone, for up to three pairs of endings. The values are those of the pair with the highest work of separation less the cost of its two cuts, which is the potential's less what the bare slabs gain in DFT. Band edges are those of the unstrained bulk crystals in HSE06, plus any spin–orbit shift from r²SCAN in VASP, lined up by the atoms' potentials in each slab's middle, and followed to the interface along any field there.", "check_against_measurements": {"summary": "The valence offsets were compared with published measurements on 103 pairs, whatever face was measured, and the conduction offsets on 40, many of them derived from measured gaps. They were 0.91 and 0.93 eV off (root mean square). Half of the valence offsets were within 0.38 eV, but 19 missed by over 1 eV, and the worst by 3.9 eV. Sorted afterwards, those with a face that is said to be made neutral by a partly filled plane, or with a warning of a field, did no better than predicting no change, and those with a gap of over 6 eV were about 1.2 eV off. The work and the dipole are unchecked. About a fifth of the library was added after this comparison: most of its magnets, ordered alloys and semimetals, every crystal of over 24 atoms, and those with Pr, Nd or a noble gas.", "properties": {"valence offset": {"bar": "missed, with a mean error in a change of 0.92 eV, against a bar of 0.35 and 1.76 for predicting no change", "least_change_taken_as_resolved": "0.95 eV"}, "conduction offset": {"bar": "missed, with a mean error in a change of 0.70 eV, against a bar of 0.35 and 1.42 for predicting no change", "least_change_taken_as_resolved": "0.95 eV"}}}, "known_limit": "Our DFT code often warns that a k-mesh, which is shifted off Γ, lacks the crystal's symmetry. For 107 bulk crystals with that warning, the HSE06 gaps were within 0.1 eV of VASP's. Its effect on the slabs is untested.", "warnings": ["Nothing tests how far the two crystals would react in time, or whether this interface could be grown. Other faces, endings or oxygen contents can give very different values."], "caution": "Some of these results are doubtful; see the notes after them.", "substrate": {"formula": "MgO", "space_group": "Fm-3m", "lattice_lengths_A": [4.185, 4.185, 4.185], "face": "(100)", "cells_in_the_ending": 1, "outer_planes_before_relaxing": "MgO, MgO at 2.1 Å", "on_the_relaxed_bare_face": "each element's outermost atom lies at a depth of 0.0 Å for O and 0.0 Å for Mg", "hse06_gap_eV": 6.69, "r2scan_rvv10_gap_without_spin_orbit_coupling_eV": 5.78, "spin_orbit_coupling_included": false, "bare_ionisation_energy_eV": 6.3, "bare_electron_affinity_eV": -0.39}, "film": {"formula": "ZrCoBi", "space_group": "F-43m", "lattice_lengths_A": [6.167, 6.167, 6.167], "face": "(110)", "cells_in_the_ending": 1, "outer_planes_before_relaxing": "ZrCoBi, ZrCoBi at 2.2 Å", "on_the_relaxed_bare_face": "each element's outermost atom lies at a depth of 0.0 Å for Bi, 0.5 Å for Co and 0.5 Å for Zr", "note": "The lattice lengths are the unstrained crystal's, and the bare levels the strained film's.", "hse06_gap_eV": 1.3, "r2scan_rvv10_gap_without_spin_orbit_coupling_eV": 1.14, "spin_orbit_coupling_included": true, "bare_ionisation_energy_eV": 4.55, "bare_electron_affinity_eV": 3.26}, "fit": "2 cells of ZrCoBi(110) on 6 of MgO(100), with [001] along [011], in 52.5 Å² and 174 atoms; the film is strained by +1.8% and −4.0% in the plane and +0.5% along its normal", "values": {"valence_offset_eV": 3.56, "conduction_offset_eV": -1.84, "work_of_separation_J_per_m2": 0.7, "shortest_distance_across_A": 2.48, "interface_dipole_eV": 1.81, "alignment": "straddling (type I), with the lower conduction edge in ZrCoBi and the higher valence edge in ZrCoBi"}, "standard_errors": {}, "definitions": {"valence_offset_eV": "The film's valence edge less the substrate's.", "conduction_offset_eV": "The film's conduction edge less the substrate's.", "work_of_separation_J_per_m2": "The energy to part the interface into two relaxed slabs, with the film still strained.", "shortest_distance_across_A": "The shortest distance between an atom of the substrate and one of the film.", "interface_dipole_eV": "How far joining raises the film's levels against the substrate's, from where a common vacuum level puts them."}, "search": ["the learned potential PET-MAD, with D3's dispersion, relaxed 32 placings, and has a work of separation of 0.87 J/m² for this one", "MgO ends, before relaxing and in one cell of its face, in MgO, MgO at 2.1 Å", "ZrCoBi ends, before relaxing and in one cell of its face, in ZrCoBi, ZrCoBi at 2.2 Å"], "other_endings": [], "bonding": "shortest distance across 2.48 Å (Zr–O, the film's atom first); contacts within 1.17 times their covalent radii and 0.7 Å of both atoms' shortest: Zr–O 3.8 per nm² at 2.48 Å, Co–Mg 1.9 per nm² at 2.94 Å, Bi–Mg 7.6 per nm² at 3.13–3.25 Å", "structure": {"cell_A": [[5.918, 0.0, 0.0], [0.0, 8.877, 0.0], [0.0, 0.0, 56.0]], "symbols": "Mg O Mg O Mg O Mg O Mg O Mg O Mg O Mg O Mg O Mg O Mg O Mg O Mg O Mg O Mg O Mg O Mg O Mg O Mg O Mg O Mg O Mg O Mg O Mg O Mg O Mg O Mg O Mg O Mg O Mg O Mg O Mg O Mg O Mg O Mg O Mg O Mg O Mg O Mg O Mg O Mg O Mg O Mg O Mg O Mg O Mg O Mg O Mg O Mg O Mg O Mg O Mg O Mg O Mg O Zr Co Bi Zr Co Bi Zr Co Bi Zr Co Bi Zr Co Bi Zr Co Bi Zr Co Bi Zr Co Bi Zr Co Bi Zr Co Bi Zr Co Bi Zr Co Bi Zr Co Bi Zr Co Bi Zr Co Bi Zr Co Bi Zr Co Bi Zr Co Bi Zr Co Bi Zr Co Bi Zr Co Bi Zr Co Bi", "substrate_atoms": 108, "positions_from_the_learned_potential_A": [[5.92, 8.88, 7.16], [1.48, 1.48, 7.14], [1.48, 1.48, 9.25], [5.92, 8.88, 9.27], [2.96, 2.96, 11.34], [1.48, 1.48, 11.36], [1.48, 1.48, 13.44], [0.0, 2.96, 13.44], [0.0, 0.0, 15.53], [1.48, 1.48, 15.53], [1.48, 1.48, 17.63], [2.96, 0.0, 17.63], [5.92, 8.87, 19.73], [1.48, 1.48, 19.71], [1.48, 1.48, 21.79], [5.9, 8.85, 21.8], [0.04, 0.03, 23.93], [1.47, 1.48, 23.79], [5.92, 2.96, 7.16], [1.48, 4.44, 7.14], [1.48, 4.44, 9.25], [5.92, 2.96, 9.27], [2.96, 5.92, 11.34], [1.48, 4.44, 11.36], [1.48, 4.44, 13.44], [0.0, 5.92, 13.44], [0.0, 2.96, 15.53], [1.48, 4.44, 15.53], [1.48, 4.44, 17.63], [2.96, 2.96, 17.63], [5.92, 2.96, 19.73], [1.48, 4.45, 19.72], [1.49, 4.46, 21.83], [5.9, 2.98, 21.79], [0.04, 2.92, 23.93], [1.49, 4.44, 23.81], [5.92, 5.92, 7.16], [1.48, 7.4, 7.14], [1.48, 7.4, 9.25], [5.92, 5.92, 9.27], [2.96, 8.88, 11.34], [1.48, 7.4, 11.36], [1.48, 7.4, 13.44], [0.0, 8.88, 13.44], [0.0, 5.92, 15.53], [1.48, 7.4, 15.53], [1.48, 7.4, 17.63], [2.96, 5.92, 17.63], [5.92, 5.92, 19.73], [1.48, 7.39, 19.72], [1.49, 7.38, 21.83], [5.87, 5.92, 21.86], [0.06, 5.92, 24.03], [1.49, 7.4, 23.81], [2.96, 8.88, 7.16], [4.44, 1.48, 7.14], [4.44, 1.48, 9.25], [2.96, 8.88, 9.27], [5.92, 2.96, 11.34], [4.44, 1.48, 11.36], [4.44, 1.48, 13.44], [2.96, 2.96, 13.44], [2.96, 0.0, 15.53], [4.44, 1.48, 15.53], [4.44, 1.48, 17.63], [5.92, 8.88, 17.63], [2.96, 8.87, 19.73], [4.44, 1.48, 19.7], [4.44, 1.48, 21.82], [2.98, 8.86, 21.8], [2.91, 0.05, 23.94], [4.45, 1.48, 23.86], [2.96, 2.96, 7.16], [4.44, 4.44, 7.14], [4.44, 4.44, 9.25], [2.96, 2.96, 9.27], [5.92, 5.92, 11.34], [4.44, 4.44, 11.36], [4.44, 4.44, 13.44], [2.96, 5.92, 13.44], [2.96, 2.96, 15.53], [4.44, 4.44, 15.53], [4.44, 4.44, 17.63], [5.92, 2.96, 17.63], [2.96, 2.96, 19.73], [4.44, 4.44, 19.7], [4.43, 4.44, 21.79], [2.98, 2.98, 21.8], [2.91, 2.9, 23.94], [4.47, 4.35, 24.33], [2.96, 5.92, 7.16], [4.44, 7.4, 7.14], [4.44, 7.4, 9.25], [2.96, 5.92, 9.27], [5.92, 8.88, 11.34], [4.44, 7.4, 11.36], [4.44, 7.4, 13.44], [2.96, 8.88, 13.44], [2.96, 5.92, 15.53], [4.44, 7.4, 15.53], [4.44, 7.4, 17.63], [5.92, 5.92, 17.63], [2.96, 5.92, 19.73], [4.44, 7.39, 19.7], [4.43, 7.39, 21.79], [3.01, 5.92, 21.83], [2.9, 5.92, 24.2], [4.47, 7.49, 24.33], [4.29, 3.7, 48.42], [2.83, 5.92, 48.41], [1.32, 3.69, 48.86], [1.42, 5.92, 46.5], [5.79, 3.7, 46.43], [4.39, 5.92, 46.34], [4.33, 3.7, 44.21], [2.86, 5.92, 44.21], [1.38, 3.7, 44.25], [1.38, 5.92, 42.05], [5.82, 3.7, 42.05], [4.35, 5.92, 42.05], [4.34, 3.7, 39.86], [2.86, 5.92, 39.86], [1.39, 3.7, 39.86], [1.38, 5.92, 37.67], [5.82, 3.7, 37.67], [4.35, 5.92, 37.67], [4.34, 3.7, 35.48], [2.86, 5.92, 35.48], [1.39, 3.7, 35.48], [1.38, 5.92, 33.29], [5.82, 3.7, 33.29], [4.35, 5.92, 33.29], [4.34, 3.67, 31.1], [2.84, 5.92, 31.15], [1.39, 3.69, 31.11], [1.36, 5.92, 28.94], [5.8, 3.71, 28.95], [4.36, 5.92, 29.03], [4.29, 3.92, 26.62], [2.9, 5.92, 26.94], [1.34, 3.7, 26.75], [4.29, 8.14, 48.42], [2.83, 1.48, 48.41], [1.32, 8.13, 48.86], [1.42, 1.48, 46.5], [5.79, 8.14, 46.43], [4.39, 1.48, 46.34], [4.33, 8.14, 44.21], [2.86, 1.48, 44.21], [1.38, 8.14, 44.25], [1.38, 1.48, 42.05], [5.82, 8.14, 42.05], [4.35, 1.48, 42.05], [4.34, 8.14, 39.86], [2.86, 1.48, 39.86], [1.39, 8.14, 39.86], [1.38, 1.48, 37.67], [5.82, 8.14, 37.67], [4.35, 1.48, 37.67], [4.34, 8.14, 35.48], [2.86, 1.48, 35.48], [1.39, 8.14, 35.48], [1.38, 1.48, 33.29], [5.82, 8.14, 33.29], [4.35, 1.48, 33.29], [4.34, 8.17, 31.1], [2.88, 1.48, 31.1], [1.39, 8.15, 31.11], [1.42, 1.48, 28.89], [5.8, 8.13, 28.95], [4.39, 1.48, 28.84], [4.3, 7.91, 26.62], [2.88, 1.48, 26.79], [1.35, 8.14, 26.75]], "relaxed_positions_A": [[5.92, 8.88, 7.16], [1.48, 1.48, 7.14], [1.48, 1.48, 9.25], [5.92, 8.88, 9.27], [2.96, 2.96, 11.34], [1.48, 1.48, 11.36], [1.48, 1.48, 13.44], [0.0, 2.96, 13.44], [0.0, 0.0, 15.53], [1.48, 1.48, 15.53], [1.48, 1.48, 17.63], [2.96, 0.0, 17.63], [5.91, 8.88, 19.73], [1.47, 1.48, 19.73], [1.46, 1.48, 21.82], [5.88, 8.86, 21.83], [0.03, 0.03, 23.96], [1.47, 1.48, 23.83], [5.92, 2.96, 7.16], [1.48, 4.44, 7.14], [1.48, 4.44, 9.25], [5.92, 2.96, 9.27], [2.96, 5.92, 11.34], [1.48, 4.44, 11.36], [1.48, 4.44, 13.44], [0.0, 5.92, 13.44], [0.0, 2.96, 15.53], [1.48, 4.44, 15.53], [1.48, 4.44, 17.63], [2.96, 2.96, 17.63], [5.91, 2.96, 19.73], [1.47, 4.45, 19.74], [1.47, 4.45, 21.84], [5.88, 2.97, 21.83], [0.03, 2.93, 23.96], [1.47, 4.45, 23.82], [5.92, 5.92, 7.16], [1.48, 7.4, 7.14], [1.48, 7.4, 9.25], [5.92, 5.92, 9.27], [2.96, 8.88, 11.34], [1.48, 7.4, 11.36], [1.48, 7.4, 13.44], [0.0, 8.88, 13.44], [0.0, 5.92, 15.53], [1.48, 7.4, 15.53], [1.48, 7.4, 17.63], [2.96, 5.92, 17.63], [5.91, 5.92, 19.73], [1.47, 7.39, 19.74], [1.47, 7.39, 21.84], [5.86, 5.92, 21.87], [0.03, 5.92, 24.04], [1.46, 7.39, 23.82], [2.96, 8.88, 7.16], [4.44, 1.48, 7.14], [4.44, 1.48, 9.25], [2.96, 8.88, 9.27], [5.92, 2.96, 11.34], [4.44, 1.48, 11.36], [4.44, 1.48, 13.44], [2.96, 2.96, 13.44], [2.96, 0.0, 15.53], [4.44, 1.48, 15.53], [4.44, 1.48, 17.63], [5.92, 8.88, 17.63], [2.96, 8.88, 19.73], [4.43, 1.48, 19.72], [4.43, 1.48, 21.85], [2.97, 8.86, 21.83], [2.9, 0.03, 23.93], [4.42, 1.48, 23.95], [2.96, 2.96, 7.16], [4.44, 4.44, 7.14], [4.44, 4.44, 9.25], [2.96, 2.96, 9.27], [5.92, 5.92, 11.34], [4.44, 4.44, 11.36], [4.44, 4.44, 13.44], [2.96, 5.92, 13.44], [2.96, 2.96, 15.53], [4.44, 4.44, 15.53], [4.44, 4.44, 17.63], [5.92, 2.96, 17.63], [2.96, 2.96, 19.73], [4.43, 4.44, 19.72], [4.43, 4.44, 21.81], [2.97, 2.97, 21.83], [2.9, 2.93, 23.93], [4.41, 4.39, 24.32], [2.96, 5.92, 7.16], [4.44, 7.4, 7.14], [4.44, 7.4, 9.25], [2.96, 5.92, 9.27], [5.92, 8.88, 11.34], [4.44, 7.4, 11.36], [4.44, 7.4, 13.44], [2.96, 8.88, 13.44], [2.96, 5.92, 15.53], [4.44, 7.4, 15.53], [4.44, 7.4, 17.63], [5.92, 5.92, 17.63], [2.96, 5.92, 19.73], [4.43, 7.39, 19.72], [4.43, 7.4, 21.8], [3.0, 5.92, 21.86], [2.89, 5.92, 24.05], [4.41, 7.44, 24.32], [4.41, 3.7, 48.46], [2.95, 5.92, 48.46], [1.44, 3.69, 48.9], [1.54, 5.92, 46.54], [5.91, 3.7, 46.47], [4.51, 5.92, 46.38], [4.45, 3.7, 44.25], [2.98, 5.92, 44.26], [1.5, 3.7, 44.3], [1.5, 5.92, 42.1], [5.94, 3.7, 42.1], [4.47, 5.92, 42.09], [4.46, 3.7, 39.91], [2.98, 5.92, 39.91], [1.51, 3.7, 39.9], [1.5, 5.92, 37.71], [5.94, 3.7, 37.71], [4.47, 5.92, 37.71], [4.46, 3.7, 35.52], [2.98, 5.92, 35.52], [1.51, 3.7, 35.52], [1.5, 5.92, 33.33], [5.94, 3.7, 33.33], [4.47, 5.92, 33.33], [4.45, 3.68, 31.14], [2.98, 5.92, 31.16], [1.5, 3.7, 31.14], [1.56, 5.92, 28.93], [5.91, 3.7, 28.97], [4.53, 5.92, 29.01], [4.33, 3.78, 26.72], [2.91, 5.92, 26.99], [1.36, 3.67, 26.7], [4.41, 8.14, 48.46], [2.95, 1.48, 48.46], [1.44, 8.13, 48.9], [1.54, 1.48, 46.54], [5.91, 8.14, 46.47], [4.51, 1.48, 46.38], [4.45, 8.14, 44.25], [2.98, 1.48, 44.26], [1.5, 8.14, 44.3], [1.5, 1.48, 42.1], [5.94, 8.14, 42.1], [4.47, 1.48, 42.09], [4.46, 8.14, 39.91], [2.98, 1.48, 39.91], [1.51, 8.14, 39.9], [1.5, 1.48, 37.71], [5.94, 8.14, 37.71], [4.47, 1.48, 37.71], [4.46, 8.14, 35.52], [2.98, 1.48, 35.52], [1.51, 8.14, 35.52], [1.5, 1.48, 33.33], [5.94, 8.14, 33.33], [4.47, 1.48, 33.33], [4.45, 8.15, 31.14], [2.99, 1.48, 31.13], [1.5, 8.14, 31.14], [1.57, 1.48, 28.93], [5.91, 8.14, 28.97], [4.53, 1.48, 28.92], [4.33, 8.05, 26.72], [3.02, 1.48, 26.84], [1.36, 8.17, 26.7]], "largest_force_eV_per_A": 0.066}, "notes_on_the_results": {"warnings": ["Alone, the slab of ZrCoBi has states deep in its gap, as a face that isn't fully reconstructed does. Its bare levels, the dipole and the work may therefore be far from a real surface's, and so may the line-up where the crystals hardly bond."]}, "run_times": ["structure search with the learned potential PET-MAD and D3 (174 atoms): 224 s on 16 vCPUs (Intel Xeon).", "r²SCAN+rVV10 potentials and edges of a bulk crystal in our DFT code, 2 runs (2 to 3 atoms): 6 s each on 16 vCPUs (AMD EPYC, Intel Xeon).", "HSE06 band edges of a bulk crystal in our DFT code, 2 runs (2 to 3 atoms): 4 to 12 s each on 16 vCPUs (AMD EPYC, Intel Xeon).", "r²SCAN+rVV10 relaxation of a slab in our DFT code, 3 runs (66 to 174 atoms): 94 to 1,361 s each on 16 vCPUs (Intel Xeon).", "r²SCAN+rVV10 single point of a slab in our DFT code, 3 runs (66 to 174 atoms): 55 to 743 s each on 16 vCPUs (AMD EPYC, Intel Xeon)."]}